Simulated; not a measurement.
{"material": "I4/mmm MoSi₂(001) on Pnma NdBO₃(101)", "family": "metals on semiconductors and insulators", "design": {"substrate": "NdBO3", "film": "MoSi2", "fit": 1}, "method": "One abrupt interface between two stoichiometric slabs in vacuum, at 0 K, with the film strained to the substrate. Indices are on the axes of each space group's standard setting. Each crystal was relaxed beforehand in r²SCAN+rVV10 in VASP. The learned potential PET-MAD ranked its faces and endings, and with D3 chose the arrangement, and but for magnetic metals and some other magnets set the film's thinning and inner displacements and each slab's far face, which DFT holds as they are. r²SCAN+rVV10 in our DFT code (PAW, 480 eV, dipole correction) relaxed up to 6 Å on each side of the interface, and the same atoms of each slab alone, for up to three pairs of endings. The values are those of the pair with the highest work of separation less the cost of its two cuts, which is the potential's less what the bare slabs gain in DFT. Band edges are those of the unstrained bulk crystals in HSE06, plus any spin–orbit shift from r²SCAN in VASP, lined up by the atoms' potentials in each slab's middle, and followed to the interface along any field there.", "check_against_measurements": {"summary": "The barriers were compared with published measurements on 249 pairs, whatever face was measured and with a pair's two barriers related by its measured gap, and were 0.45 eV off for electrons and 0.53 for holes (root mean square), with the largest misses on wide gaps. Their differences between two substrates under one metal beat predicting none, though for electrons only narrowly without the gaps of over 5 eV, but those between two metals on one substrate didn't: they were 0.44 eV off against 0.38, though 70% of those measured at 0.2 eV or more had the right sign. The works were compared with those of 62 pairs, mostly from liquid drops on ceramics or glass and then raised by 28% (the median by which the solid metals' calculated surface energies exceed their liquids' measured surface tensions), and were 0.76 J/m² too high on average, most of all on nitrides, SiC and diamond, and their differences were worse than predicting none (1.04 against 0.54 J/m²). The dipole is unchecked. Where two metals' barriers were calculated to differ by 0.65 eV or more, the measured difference was typically a third of that, so a ranking of metals is the calculation's, and may not hold in real contacts. The 25 electron barriers that were calculated at 0.6 eV or less, with 1.5 eV or more for holes, were 0.5 eV too low on average. About a fifth of the library was added after this comparison: most of its magnets, ordered alloys and semimetals, every crystal of over 24 atoms, and those with Pr, Nd or a noble gas. Eleven electron barriers with those metals, seven of them Cr's, were then 0.77 eV off, or 0.43 without Cr on BN, which was 2.2 eV too low. Three more were stopped unfinished.", "properties": {"electron barrier": {"bar": "missed, with an error in a change of substrate of 0.63 eV, against a bar of 0.40 and 1.31 for predicting no change", "least_change_taken_as_resolved": "0.65 eV"}, "hole barrier": {"bar": "missed, with an error in a change of substrate of 0.80 eV, against a bar of 0.40 and 1.71 for predicting no change", "least_change_taken_as_resolved": "0.8 eV"}}, "failed": {"a barrier's change between two metals on one substrate": "an error of 0.44 eV, against a bar of 0.40 and 0.38 for predicting no change", "work of separation": "an error in a change of 1.04 J/m², against a bar of 0.45 and 0.54 for predicting no change"}}, "known_limit": "Against measurements of liquid metals on crystals with a gap, this method's works of separation did worse than predicting no change. They are those of ideal, clean faces, and can be many times the measured ones, above all on diamond, SiC and nitrides.", "warnings": ["The 4f electrons of Nd are held in the core, as for a trivalent atom, by pslibrary's PAW files with an added f projector that was set by agreement with VASP.", "In real NdBO₃, 4f levels can lie inside this gap, which may then be narrower by half an eV or more, and neither code has them.", "Nothing tests how far the two crystals would react in time, or whether this interface could be grown. Other faces, endings or oxygen contents can give very different values."], "substrate": {"formula": "NdBO3", "space_group": "Pnma", "lattice_lengths_A": [5.695, 5.04, 8.076], "face": "(101)", "cells_in_the_ending": 1, "outer_planes_before_relaxing": "O₂, NdB at 0.4 Å, NdO₂ at 0.9 Å, BO at 1.2 Å", "on_the_relaxed_bare_face": "each element's outermost atom lies at a depth of 0.0 Å for O, 0.3 Å for B and 0.5 Å for Nd", "hse06_gap_eV": 6.42, "r2scan_rvv10_gap_without_spin_orbit_coupling_eV": 5.26, "spin_orbit_coupling_included": true, "bare_ionisation_energy_eV": 6.78, "bare_electron_affinity_eV": 0.36}, "film": {"formula": "MoSi2", "space_group": "I4/mmm", "lattice_lengths_A": [3.198, 3.198, 7.817], "face": "(001)", "cells_in_the_ending": 1, "outer_planes_before_relaxing": "Si, Mo at 1.3 Å, Si at 2.6 Å", "on_the_relaxed_bare_face": "each element's outermost atom lies at a depth of 0.0 Å for Si and 1.2 Å for Mo", "note": "The lattice lengths are the unstrained crystal's, and the bare levels the strained film's.", "bare_work_function_eV": 4.62}, "fit": "10 cells of MoSi₂(001) on 2 of NdBO₃(101), with [3-10] along [10-1], in 99.6 Å² and 250 atoms; the film is strained by −0.3% and −2.3% in the plane and +0.8% along its normal", "values": {"electron_barrier_eV": 2.89, "hole_barrier_eV": 3.53, "work_of_separation_J_per_m2": 0.88, "shortest_distance_across_A": 1.72, "interface_dipole_eV": 1.37}, "standard_errors": {}, "definitions": {"electron_barrier_eV": "The substrate's conduction edge less the Fermi level.", "hole_barrier_eV": "The Fermi level less the substrate's valence edge.", "work_of_separation_J_per_m2": "The energy to part the interface into two relaxed slabs, with the film still strained.", "shortest_distance_across_A": "The shortest distance between an atom of the substrate and one of the film.", "interface_dipole_eV": "How far joining raises the film's levels against the substrate's, from where a common vacuum level puts them."}, "search": ["the learned potential PET-MAD, with D3's dispersion, relaxed 32 placings, and has a work of separation of 0.83 J/m² for this one", "NdBO₃ ends, before relaxing and in one cell of its face, in O₂, NdB at 0.4 Å, NdO₂ at 0.9 Å, BO at 1.2 Å", "MoSi₂ ends, before relaxing and in one cell of its face, in Si, Mo at 1.3 Å, Si at 2.6 Å", "the potential has no spin, and was given La in place of Nd"], "other_endings": [], "bonding": "shortest distance across 1.72 Å (Si–O, the film's atom first); contacts within 1.17 times their covalent radii and 0.7 Å of both atoms' shortest: Si–O 2.0 per nm² at 1.72–1.77 Å, Si–Nd 4.0 per nm² at 2.99–3.42 Å", "structure": {"cell_A": [[0.0, 9.882, 0.0], [-10.079, 0.0, 0.0], [0.0, 0.0, 44.8]], "symbols": "O O Nd B O O Nd O B O O B O Nd O O B Nd O O O O Nd B O O Nd O B O O B O Nd O O B Nd O O O O Nd B O O Nd O B O O B O Nd O O B Nd O O O O Nd B O O Nd O B O O B O Nd O O B Nd O O O O Nd B O O Nd O B O O B O Nd O O B Nd O O O O Nd B O O Nd O B O O B O Nd O O B Nd O O O O Nd B O O Nd O B O O B O Nd O O B Nd O O O O Nd B O O Nd O B O O B O Nd O O B Nd O O Si Mo Si Si Mo Si Si Mo Si Si Mo Si Si Mo Si Si Mo Si Si Mo Si Si Mo Si Si Mo Si Si Mo Si Si Mo Si Si Mo Si Si Mo Si Si Mo Si Si Mo Si Si Mo Si Si Mo Si Si Mo Si Si Mo Si Si Mo Si Si Mo Si Si Mo Si Si Mo Si Si Mo Si Si Mo Si Si Mo Si Si Mo Si Si Mo Si Si Mo Si Si Mo Si", "substrate_atoms": 160, "positions_from_the_learned_potential_A": [[-0.05, 9.72, 7.09], [-2.48, 9.73, 7.09], [-3.78, 1.92, 7.61], [-1.26, 0.34, 7.46], [-4.96, 4.06, 7.94], [-2.61, 4.04, 7.98], [-3.78, 8.1, 8.24], [-1.26, 1.48, 8.26], [-3.78, 4.67, 8.24], [-1.26, 7.42, 8.77], [-3.78, 5.84, 9.0], [-1.26, 8.42, 9.7], [-3.78, 1.74, 9.92], [-1.26, 5.14, 9.69], [-0.08, 8.97, 10.13], [-2.44, 8.98, 10.13], [-3.78, 2.94, 10.61], [-1.26, 1.34, 10.7], [-4.96, 3.48, 11.01], [-2.6, 3.48, 11.03], [-0.08, 6.39, 11.82], [-2.44, 6.39, 11.82], [-3.78, 8.48, 12.18], [-1.26, 6.93, 12.26], [-4.96, 0.84, 12.72], [-2.6, 0.84, 12.72], [-3.78, 4.67, 13.01], [-1.26, 8.09, 13.03], [-3.78, 1.42, 13.1], [-1.26, 4.05, 13.67], [-3.78, 2.48, 13.97], [-1.26, 5.11, 14.53], [-3.78, 8.33, 14.61], [-1.26, 1.86, 14.62], [-0.08, 5.69, 14.91], [-2.44, 5.69, 14.91], [-3.78, 9.5, 15.31], [-1.26, 7.92, 15.41], [-4.96, 0.17, 15.74], [-2.6, 0.17, 15.74], [-0.08, 3.08, 16.55], [-2.44, 3.08, 16.55], [-3.78, 5.21, 16.88], [-1.26, 3.63, 16.97], [-4.96, 7.44, 17.38], [-2.6, 7.44, 17.38], [-3.78, 1.39, 17.67], [-1.26, 4.8, 17.68], [-3.78, 8.02, 17.76], [-1.26, 0.77, 18.32], [-3.78, 9.08, 18.62], [-1.26, 1.83, 19.18], [-3.78, 5.04, 19.26], [-1.26, 8.46, 19.28], [-0.08, 2.41, 19.57], [-2.44, 2.41, 19.57], [-3.78, 6.2, 20.0], [-1.25, 4.64, 20.11], [-4.96, 6.74, 20.44], [-2.61, 6.74, 20.44], [-0.08, 9.69, 21.29], [-2.44, 9.7, 21.23], [-3.8, 1.93, 21.59], [-1.27, 0.36, 21.68], [-4.97, 4.21, 22.2], [-2.6, 4.2, 22.17], [-3.75, 7.95, 22.47], [-1.28, 1.54, 22.4], [-3.77, 4.73, 22.63], [-1.24, 7.3, 23.17], [-3.78, 5.69, 23.62], [-1.26, 8.46, 23.93], [-4.03, 2.02, 24.07], [-1.2, 5.1, 24.09], [-0.11, 9.07, 24.29], [-2.46, 9.08, 24.16], [-3.75, 3.03, 24.95], [-1.4, 1.23, 24.78], [-4.82, 3.63, 25.67], [-2.49, 3.42, 25.11], [-5.09, 9.72, 7.09], [-7.52, 9.73, 7.09], [-8.82, 1.92, 7.61], [-6.3, 0.34, 7.46], [-10.0, 4.06, 7.94], [-7.65, 4.04, 7.98], [-8.82, 8.1, 8.24], [-6.3, 1.48, 8.26], [-8.82, 4.67, 8.24], [-6.3, 7.42, 8.77], [-8.82, 5.84, 9.0], [-6.3, 8.42, 9.7], [-8.82, 1.74, 9.92], [-6.3, 5.14, 9.69], [-5.12, 8.97, 10.13], [-7.48, 8.98, 10.13], [-8.82, 2.94, 10.61], [-6.3, 1.34, 10.7], [-10.0, 3.48, 11.01], [-7.64, 3.48, 11.03], [-5.12, 6.39, 11.82], [-7.48, 6.39, 11.82], [-8.82, 8.48, 12.18], [-6.3, 6.93, 12.26], [-10.0, 0.84, 12.72], [-7.64, 0.84, 12.72], [-8.82, 4.67, 13.01], [-6.3, 8.09, 13.03], [-8.82, 1.42, 13.1], [-6.3, 4.05, 13.67], [-8.82, 2.48, 13.97], [-6.3, 5.11, 14.53], [-8.82, 8.33, 14.61], [-6.3, 1.86, 14.62], [-5.12, 5.69, 14.91], [-7.48, 5.69, 14.91], [-8.82, 9.5, 15.31], [-6.3, 7.92, 15.41], [-10.0, 0.17, 15.74], [-7.64, 0.17, 15.74], [-5.12, 3.08, 16.55], [-7.48, 3.08, 16.55], [-8.82, 5.21, 16.88], [-6.3, 3.63, 16.97], [-10.0, 7.44, 17.38], [-7.64, 7.44, 17.38], [-8.82, 1.39, 17.67], [-6.3, 4.8, 17.68], [-8.82, 8.02, 17.76], [-6.3, 0.77, 18.32], [-8.82, 9.08, 18.62], [-6.3, 1.83, 19.18], [-8.82, 5.04, 19.26], [-6.3, 8.46, 19.28], [-5.12, 2.41, 19.57], [-7.48, 2.41, 19.57], [-8.82, 6.19, 20.03], [-6.3, 4.64, 20.12], [-10.0, 6.76, 20.43], [-7.64, 6.71, 20.5], [-5.11, 9.64, 21.22], [-7.48, 9.64, 21.26], [-8.8, 1.91, 21.61], [-6.29, 0.31, 21.65], [-9.94, 4.25, 22.13], [-7.59, 4.12, 22.28], [-8.83, 7.99, 22.55], [-6.27, 1.49, 22.35], [-8.77, 4.73, 22.64], [-6.25, 7.2, 23.18], [-8.75, 5.71, 23.6], [-6.26, 8.35, 23.96], [-8.57, 1.67, 24.04], [-6.27, 5.13, 24.11], [-5.09, 9.0, 24.19], [-7.43, 8.94, 24.28], [-8.8, 2.71, 24.88], [-6.23, 1.11, 24.77], [-9.97, 3.33, 24.94], [-7.69, 3.09, 25.7], [-0.64, 1.88, 37.71], [-2.65, 2.87, 36.45], [-0.64, 1.88, 35.19], [-8.7, 0.89, 33.88], [-0.64, 1.88, 32.6], [-2.67, 2.86, 31.3], [-0.64, 1.88, 30.02], [-2.67, 2.87, 28.74], [-0.59, 1.93, 27.56], [-7.69, 2.86, 37.71], [-9.71, 3.85, 36.45], [-7.69, 2.86, 35.19], [-5.68, 1.88, 33.88], [-7.69, 2.87, 32.6], [-9.71, 3.86, 31.32], [-7.68, 2.87, 30.02], [-9.7, 3.88, 28.78], [-7.7, 2.97, 27.43], [-4.67, 3.85, 37.71], [-6.69, 4.84, 36.45], [-4.67, 3.85, 35.19], [-2.66, 2.87, 33.88], [-4.67, 3.85, 32.6], [-6.68, 4.85, 31.31], [-4.68, 3.85, 30.01], [-6.68, 4.86, 28.75], [-4.73, 3.84, 27.4], [-9.71, 8.79, 37.71], [-1.65, 9.78, 36.45], [-9.71, 8.79, 35.19], [-7.7, 7.81, 33.88], [-9.71, 8.79, 32.6], [-1.66, 9.78, 31.31], [-9.71, 8.8, 30.01], [-1.64, 9.79, 28.73], [-9.7, 8.8, 27.51], [-6.68, 9.78, 37.71], [-8.7, 0.89, 36.45], [-6.69, 9.78, 35.19], [-4.67, 8.79, 33.88], [-6.69, 9.78, 32.6], [-8.7, 0.89, 31.31], [-6.68, 9.77, 30.0], [-8.68, 0.91, 28.74], [-6.7, 9.7, 27.49], [-3.66, 0.89, 37.71], [-5.68, 1.88, 36.45], [-3.66, 0.89, 35.19], [-1.65, 9.78, 33.88], [-3.66, 0.89, 32.6], [-5.68, 1.87, 31.3], [-3.67, 0.88, 29.97], [-5.7, 1.87, 28.72], [-3.67, 0.86, 27.4], [-8.7, 5.83, 37.71], [-0.64, 6.82, 36.45], [-8.7, 5.83, 35.19], [-6.69, 4.84, 33.88], [-8.7, 5.83, 32.6], [-0.64, 6.82, 31.31], [-8.71, 5.84, 30.01], [-0.63, 6.82, 28.74], [-8.69, 5.82, 27.47], [-5.68, 6.82, 37.71], [-7.69, 7.81, 36.45], [-5.68, 6.82, 35.19], [-3.66, 5.83, 33.88], [-5.68, 6.82, 32.6], [-7.69, 7.8, 31.31], [-5.67, 6.82, 29.97], [-7.7, 7.79, 28.75], [-5.69, 6.81, 27.29], [-2.65, 7.8, 37.71], [-4.67, 8.79, 36.45], [-2.65, 7.81, 35.19], [-0.64, 6.82, 33.88], [-2.66, 7.81, 32.6], [-4.67, 8.79, 31.3], [-2.65, 7.8, 29.99], [-4.67, 8.78, 28.74], [-2.66, 7.8, 27.48], [-1.64, 4.84, 37.71], [-3.66, 5.83, 36.45], [-1.65, 4.84, 35.19], [-9.71, 3.85, 33.88], [-1.65, 4.84, 32.6], [-3.67, 5.83, 31.3], [-1.66, 4.85, 30.01], [-3.67, 5.82, 28.71], [-1.64, 4.85, 27.49]], "relaxed_positions_A": [[-0.05, 9.72, 7.09], [-2.48, 9.73, 7.09], [-3.78, 1.92, 7.61], [-1.26, 0.34, 7.46], [-4.96, 4.06, 7.94], [-2.61, 4.04, 7.98], [-3.78, 8.1, 8.24], [-1.26, 1.48, 8.26], [-3.78, 4.67, 8.24], [-1.26, 7.42, 8.77], [-3.78, 5.84, 9.0], [-1.26, 8.42, 9.7], [-3.78, 1.74, 9.92], [-1.26, 5.14, 9.69], [-0.08, 8.97, 10.13], [-2.44, 8.98, 10.13], [-3.78, 2.94, 10.61], [-1.26, 1.34, 10.7], [-4.96, 3.48, 11.01], [-2.6, 3.48, 11.03], [-0.08, 6.39, 11.82], [-2.44, 6.39, 11.82], [-3.78, 8.48, 12.18], [-1.26, 6.93, 12.26], [-4.96, 0.84, 12.72], [-2.6, 0.84, 12.72], [-3.78, 4.67, 13.01], [-1.26, 8.09, 13.03], [-3.78, 1.42, 13.1], [-1.26, 4.05, 13.67], [-3.78, 2.48, 13.97], [-1.26, 5.11, 14.53], [-3.78, 8.33, 14.61], [-1.26, 1.86, 14.62], [-0.08, 5.69, 14.91], [-2.44, 5.69, 14.91], [-3.78, 9.5, 15.31], [-1.26, 7.92, 15.41], [-4.96, 0.17, 15.74], [-2.6, 0.17, 15.74], [-0.08, 3.08, 16.55], [-2.44, 3.08, 16.55], [-3.78, 5.21, 16.88], [-1.26, 3.63, 16.97], [-4.96, 7.44, 17.38], [-2.6, 7.44, 17.38], [-3.78, 1.39, 17.67], [-1.26, 4.8, 17.68], [-3.78, 8.02, 17.76], [-1.26, 0.77, 18.32], [-3.78, 9.08, 18.62], [-1.26, 1.83, 19.18], [-3.78, 5.04, 19.26], [-1.26, 8.46, 19.28], [-0.08, 2.41, 19.57], [-2.44, 2.41, 19.57], [-3.78, 6.21, 19.98], [-1.24, 4.65, 20.06], [-4.96, 6.74, 20.41], [-2.59, 6.75, 20.41], [-0.08, 9.69, 21.23], [-2.44, 9.67, 21.22], [-3.8, 1.9, 21.52], [-1.26, 0.35, 21.65], [-4.96, 4.17, 22.12], [-2.58, 4.17, 22.05], [-3.75, 7.95, 22.41], [-1.29, 1.53, 22.36], [-3.75, 4.72, 22.51], [-1.18, 7.23, 23.15], [-3.76, 5.71, 23.45], [-1.25, 8.42, 23.87], [-4.05, 1.94, 23.97], [-1.18, 5.0, 23.9], [-0.12, 9.13, 24.13], [-2.47, 8.98, 24.13], [-3.78, 3.0, 24.8], [-1.53, 1.18, 24.68], [-4.86, 3.62, 25.5], [-2.52, 3.4, 24.96], [-5.09, 9.72, 7.09], [-7.52, 9.73, 7.09], [-8.82, 1.92, 7.61], [-6.3, 0.34, 7.46], [-10.0, 4.06, 7.94], [-7.65, 4.04, 7.98], [-8.82, 8.1, 8.24], [-6.3, 1.48, 8.26], [-8.82, 4.67, 8.24], [-6.3, 7.42, 8.77], [-8.82, 5.84, 9.0], [-6.3, 8.42, 9.7], [-8.82, 1.74, 9.92], [-6.3, 5.14, 9.69], [-5.12, 8.97, 10.13], [-7.48, 8.98, 10.13], [-8.82, 2.94, 10.61], [-6.3, 1.34, 10.7], [-10.0, 3.48, 11.01], [-7.64, 3.48, 11.03], [-5.12, 6.39, 11.82], [-7.48, 6.39, 11.82], [-8.82, 8.48, 12.18], [-6.3, 6.93, 12.26], [-10.0, 0.84, 12.72], [-7.64, 0.84, 12.72], [-8.82, 4.67, 13.01], [-6.3, 8.09, 13.03], [-8.82, 1.42, 13.1], [-6.3, 4.05, 13.67], [-8.82, 2.48, 13.97], [-6.3, 5.11, 14.53], [-8.82, 8.33, 14.61], [-6.3, 1.86, 14.62], [-5.12, 5.69, 14.91], [-7.48, 5.69, 14.91], [-8.82, 9.5, 15.31], [-6.3, 7.92, 15.41], [-10.0, 0.17, 15.74], [-7.64, 0.17, 15.74], [-5.12, 3.08, 16.55], [-7.48, 3.08, 16.55], [-8.82, 5.21, 16.88], [-6.3, 3.63, 16.97], [-10.0, 7.44, 17.38], [-7.64, 7.44, 17.38], [-8.82, 1.39, 17.67], [-6.3, 4.8, 17.68], [-8.82, 8.02, 17.76], [-6.3, 0.77, 18.32], [-8.82, 9.08, 18.62], [-6.3, 1.83, 19.18], [-8.82, 5.04, 19.26], [-6.3, 8.46, 19.28], [-5.12, 2.41, 19.57], [-7.48, 2.41, 19.57], [-8.82, 6.21, 20.0], [-6.29, 4.66, 20.07], [-10.0, 6.76, 20.4], [-7.63, 6.73, 20.43], [-5.1, 9.62, 21.16], [-7.48, 9.63, 21.21], [-8.79, 1.89, 21.52], [-6.27, 0.3, 21.58], [-9.93, 4.2, 22.02], [-7.57, 4.12, 22.15], [-8.85, 8.0, 22.48], [-6.24, 1.51, 22.23], [-8.75, 4.71, 22.51], [-6.24, 7.18, 23.08], [-8.74, 5.69, 23.47], [-6.26, 8.35, 23.82], [-8.47, 1.69, 23.85], [-6.26, 5.13, 23.94], [-5.1, 9.02, 24.04], [-7.44, 8.94, 24.14], [-8.8, 2.65, 24.73], [-6.26, 1.09, 24.58], [-10.01, 3.21, 24.8], [-7.7, 3.04, 25.58], [-0.66, 1.92, 37.57], [-2.68, 2.9, 36.3], [-0.66, 1.92, 35.05], [-8.72, 0.93, 33.74], [-0.66, 1.92, 32.46], [-2.68, 2.9, 31.14], [-0.66, 1.92, 29.86], [-2.69, 2.9, 28.55], [-0.62, 1.94, 27.42], [-7.71, 2.9, 37.57], [-9.73, 3.89, 36.3], [-7.71, 2.9, 35.05], [-5.7, 1.92, 33.74], [-7.72, 2.9, 32.46], [-9.73, 3.9, 31.15], [-7.71, 2.91, 29.86], [-9.73, 3.92, 28.58], [-7.73, 2.95, 27.3], [-4.69, 3.89, 37.57], [-6.71, 4.88, 36.3], [-4.69, 3.89, 35.05], [-2.68, 2.9, 33.74], [-4.69, 3.89, 32.46], [-6.7, 4.89, 31.15], [-4.7, 3.89, 29.84], [-6.71, 4.88, 28.53], [-4.74, 3.88, 27.24], [-9.73, 8.83, 37.57], [-1.67, 9.82, 36.3], [-9.73, 8.83, 35.05], [-7.72, 7.85, 33.74], [-9.73, 8.83, 32.46], [-1.67, 9.82, 31.15], [-9.73, 8.83, 29.85], [-1.68, 9.8, 28.57], [-9.72, 8.85, 27.34], [-6.7, 9.82, 37.57], [-8.72, 0.93, 36.3], [-6.71, 9.82, 35.05], [-4.69, 8.83, 33.74], [-6.71, 9.82, 32.46], [-8.72, 0.93, 31.15], [-6.7, 9.82, 29.84], [-8.71, 0.94, 28.55], [-6.7, 9.79, 27.36], [-3.68, 0.93, 37.57], [-5.7, 1.92, 36.3], [-3.68, 0.93, 35.05], [-1.67, 9.82, 33.74], [-3.68, 0.93, 32.46], [-5.7, 1.92, 31.15], [-3.69, 0.92, 29.82], [-5.71, 1.92, 28.54], [-3.68, 0.88, 27.29], [-8.72, 5.87, 37.57], [-0.66, 6.86, 36.3], [-8.72, 5.87, 35.05], [-6.71, 4.88, 33.74], [-8.72, 5.87, 32.46], [-0.66, 6.85, 31.15], [-8.72, 5.88, 29.85], [-0.64, 6.87, 28.57], [-8.71, 5.89, 27.33], [-5.7, 6.86, 37.57], [-7.71, 7.85, 36.3], [-5.7, 6.86, 35.05], [-3.68, 5.87, 33.74], [-5.7, 6.86, 32.46], [-7.71, 7.84, 31.15], [-5.7, 6.85, 29.8], [-7.71, 7.84, 28.58], [-5.78, 6.83, 27.14], [-2.67, 7.84, 37.57], [-4.69, 8.83, 36.3], [-2.67, 7.84, 35.05], [-0.66, 6.86, 33.74], [-2.68, 7.85, 32.46], [-4.69, 8.83, 31.15], [-2.68, 7.84, 29.84], [-4.71, 8.81, 28.56], [-2.7, 7.86, 27.35], [-1.67, 4.88, 37.57], [-3.68, 5.87, 36.3], [-1.67, 4.88, 35.05], [-9.73, 3.89, 33.74], [-1.67, 4.88, 32.46], [-3.69, 5.87, 31.14], [-1.69, 4.89, 29.82], [-3.7, 5.86, 28.49], [-1.66, 4.91, 27.29]], "largest_force_eV_per_A": 0.075}, "run_times": ["structure search with the learned potential PET-MAD and D3 (250 atoms): 884 s on 16 vCPUs (AMD EPYC).", "r²SCAN+rVV10 potentials and edges of a bulk crystal in our DFT code (20 atoms): 11 s on 16 vCPUs (Intel Xeon).", "HSE06 band edges of a bulk crystal in our DFT code (20 atoms): 146 s on 16 vCPUs (AMD EPYC).", "r²SCAN+rVV10 relaxation of a slab in our DFT code, 3 runs (90 to 250 atoms): 93 to 695 s each on 16 vCPUs (AMD EPYC, Intel Xeon).", "r²SCAN+rVV10 single point of a slab in our DFT code (250 atoms): 362 s on 60 vCPUs (Intel Xeon).", "r²SCAN+rVV10 single point of a slab in our DFT code, 2 runs (90 to 160 atoms): 84 to 181 s each on 16 vCPUs (AMD EPYC)."]}